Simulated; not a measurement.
{"subject": "Segregation of Mg to the Σ13 (510)[001] symmetric tilt boundary of Al (fcc)", "series": ["Guests at the Σ13 (510)[001] symmetric tilt boundary of Al (fcc), in which the guest changes", "Mg at the grain boundaries of Al (fcc), in which the boundary changes", "Mg at the Σ13 (510)[001] symmetric tilt boundary of fcc metals, in which the host changes"], "method": "Plane-wave PAW r²SCAN, at a cutoff of 300 eV, with no spin–orbit coupling, zero-point energy or entropy. The periodic cell has 204 sites and one guest for every 1.22 nm² of the boundary, 10.2 Å from its images. Its size is fixed, and its second boundary, whose atoms are held, is 13.7 Å away. The learned potential PET-MAD proposed forms at the boundary from 34 starts. r²SCAN relaxed 7 of those forms, mostly the likeliest to be lowest. The perfect crystal, in a cell of 256 sites, was searched likewise. The starts had the guest both on sites and in holes, and an atom that it replaces goes to the perfect crystal. A guest beside a vacancy wasn't tried, and a large one may lie lower there. Relaxations ran to 0.015 eV/Å, looser than the program's default, on 3 k-points with a Gaussian smearing of 0.25 eV. Each energy is a single point on 18 k-points, at a smearing of 0.15 eV, with a search for lower electronic states, extrapolated to no smearing. In those the program solves a few k-points and interpolates to the rest, which isn't its default, and the search's trials take a coarser mesh. The other cells' meshes are about as dense. The other methods are such single points on r²SCAN's lowest structures, scaled to their own volume of Al: PBEsol (300 eV, lengths × 1.0048) and RPBE (300 eV, lengths × 1.0177). Neighbours are an element's atoms up to 1.25 times as far as its nearest. A segregation energy is a form's energy less that of the guest's lowest form in the perfect crystal, so a negative one means that the boundary binds it. Whether the guest would dissolve or precipitate isn't tested.", "known_errors": "In our tests on 14 cases in metals, twice the area moved the lowest segregation energy by 0.04 eV on average (6% of the mean size, and at most 0.20 eV), and the change in the work of separation by 0.05 eV on average (5% of the mean size, and at most 0.39 eV). Harder searches on other potentials found a form over 0.05 eV lower, in the bulk or at the boundary, in none of 40 random cases, and on the faces in 1 of 40.", "lab_check": "This sort missed its lab check, of segregation energies in metals. Differences between guests' enthalpies in one metal were off by 0.43 eV, or 139% of their measured size. The median of three of our higher-energy boundaries stood for a polycrystal. Ours is the lowest site's energy at 0 K, while a measurement is made hot, and averages over many sites.", "clean_boundary": {"method": "r²SCAN", "crystal": "fcc", "sigma": 13, "disorientation_deg": 22.62, "energy_J_m2": 0.67, "excess_volume_A": 0.38, "work_of_separation_J_m2": 1.64, "roomiest_hole_radius_A": 2.31, "roomiest_hole_radius_in_the_bulk_A": 2.0, "repeat_in_coincidence_cells": 1, "found_by": "A search of 1,780 trials on interatomic potentials, ranked by the learned PET-MAD, varied the grains' slide, the boundary's number of atoms and its repeat, at the crystal's composition. r²SCAN relaxed the lowest candidates, and this is the lowest of those that ended soundly, or the simplest that ties with it. Another form lies within 3% of its energy."}, "in_the_perfect_crystal": [{"form": "in place of Al", "r²SCAN": {"site_without_the_guest": {"neighbours": "12 Al at a mean 2.82 Å", "Voronoi_volume_A3": 15.9}, "guest_to_neighbours_A": {"Al": [2.86, 2.86, 2.86, 2.86, 2.86, 2.86, 2.86, 2.86, 2.86, 2.86, 2.86, 2.86]}, "guest_Voronoi_volume_A3": 16.5, "largest_move_of_the_host_A": 0.03, "guest_Bader_charge_e": 1.55}}], "at_the_boundary": [{"form": "in place of Al, 0.5 Å from the plane (the roomiest site)", "such_places_per_nm2": 2.46, "r²SCAN": {"site_without_the_guest": {"neighbours": "11 Al at a mean 3.03 Å", "Voronoi_volume_A3": 20.6}, "guest_off_that_site_A": 0.34, "guest_to_neighbours_A": {"Al": [2.96, 2.96, 3.04, 3.04, 3.05, 3.05, 3.19, 3.19, 3.31, 3.31, 3.31, 3.31, 3.38, 3.44]}, "guest_Voronoi_volume_A3": 21.7, "largest_move_of_the_host_A": 0.14, "guest_Bader_charge_e": 1.51, "segregation_energy_eV": -0.62}}, {"form": "in place of Al, on the plane", "such_places_per_nm2": 2.46, "r²SCAN": {"site_without_the_guest": {"neighbours": "12 Al at a mean 2.94 Å", "Voronoi_volume_A3": 18.1}, "guest_to_neighbours_A": {"Al": [2.96, 2.96, 2.98, 2.98, 3.0, 3.01, 3.01, 3.05, 3.05, 3.06, 3.13, 3.14]}, "guest_Voronoi_volume_A3": 19.9, "largest_move_of_the_host_A": 0.25, "guest_Bader_charge_e": 1.51, "segregation_energy_eV": -0.35}}, {"form": "in place of Al, 2.0 Å from the plane", "such_places_per_nm2": 2.46, "r²SCAN": {"site_without_the_guest": {"neighbours": "11 Al at a mean 2.86 Å", "Voronoi_volume_A3": 17.1}, "guest_to_neighbours_A": {"Al": [2.8, 2.8, 2.83, 2.9, 2.9, 2.94, 2.95, 2.96, 3.05, 3.05, 3.14, 3.3]}, "guest_Voronoi_volume_A3": 18.4, "largest_move_of_the_host_A": 0.17, "guest_Bader_charge_e": 1.53, "segregation_energy_eV": -0.12}}, {"form": "in place of Al, 2.3 Å from the plane", "such_places_per_nm2": 2.46, "r²SCAN": {"site_without_the_guest": {"neighbours": "12 Al at a mean 2.87 Å", "Voronoi_volume_A3": 16.6}, "guest_to_neighbours_A": {"Al": [2.8, 2.8, 2.84, 2.9, 2.9, 2.96, 2.98, 2.98, 3.05, 3.06, 3.14, 3.29]}, "guest_Voronoi_volume_A3": 18.6, "largest_move_of_the_host_A": 0.79, "guest_Bader_charge_e": 1.52, "segregation_energy_eV": -0.12}}, {"form": "in place of Al, 2.5 Å from the plane", "such_places_per_nm2": 2.46, "r²SCAN": {"site_without_the_guest": {"neighbours": "10 Al at a mean 2.83 Å", "Voronoi_volume_A3": 17.5}, "guest_to_neighbours_A": {"Al": [2.69, 2.8, 2.8, 2.91, 2.93, 2.93, 2.96, 2.99, 2.99, 3.1]}, "guest_Voronoi_volume_A3": 18.6, "largest_move_of_the_host_A": 0.16, "guest_Bader_charge_e": 1.52, "segregation_energy_eV": -0.08}}, {"form": "in place of Al, 2.7 Å from the plane", "such_places_per_nm2": 2.46, "r²SCAN": {"site_without_the_guest": {"neighbours": "12 Al at a mean 2.88 Å", "Voronoi_volume_A3": 16.7}, "guest_to_neighbours_A": {"Al": [2.69, 2.8, 2.8, 2.9, 2.93, 2.93, 2.97, 2.99, 3.0, 3.12]}, "guest_Voronoi_volume_A3": 18.7, "largest_move_of_the_host_A": 0.64, "guest_Bader_charge_e": 1.52, "segregation_energy_eV": -0.08}}, {"form": "in place of Al, 0.1 Å from the plane (the tightest site)", "such_places_per_nm2": 2.46, "r²SCAN": {"site_without_the_guest": {"neighbours": "10 Al at a mean 2.70 Å", "Voronoi_volume_A3": 14.9}, "guest_to_neighbours_A": {"Al": [2.7, 2.71, 2.72, 2.72, 2.74, 2.74, 2.74, 2.75, 2.84, 2.84]}, "guest_Voronoi_volume_A3": 15.9, "largest_move_of_the_host_A": 0.09, "guest_Bader_charge_e": 1.51, "segregation_energy_eV": 0.43}}], "lowest_form": {"segregation_energy_eV": {"r²SCAN": -0.62, "PBEsol": -0.54, "RPBE": -0.53}, "agreement": "The methods agree on the sign. In r²SCAN, PBEsol and RPBE the boundary binds the guest. They span 0.09 eV, or 15% of the largest."}, "cohesion": {"method": "The cell is parted at the weakest cut that was found for the clean boundary (others may be as weak) by 13 Å of vacuum, with a dipole correction, and relaxed. The change in the work of separation is the guest's energy on the faces less that in its lowest form at the boundary (Rice and Wang's measure), so a positive one strengthens it and a negative one embrittles it. This is ideal brittle parting, with no plasticity, and it matters only as far as the guest gathers there. r²SCAN relaxed 6 of the potential's forms on the faces.", "lab_check": "This sort passed its lab check, of the sign of a guest's effect on cohesion in metals. Most of those measurements are loose, and the size of the change is unchecked.", "with_the_guest_in_its_lowest_form_on_or_just_under_either_face": {"form": "in place of Al, in the outermost plane of a face", "r²SCAN": {"site_without_the_guest": {"neighbours": "8 Al at a mean 2.83 Å"}, "guest_to_neighbours_A": {"Al": [2.9, 2.9, 2.94, 2.95, 3.02, 3.03, 3.06, 3.06]}, "largest_move_of_the_host_A": 0.16, "guest_Bader_charge_e": 1.38, "change_in_work_function_eV": -0.09, "segregation_energy_eV": -0.39}, "change_in_work_of_separation_eV_per_guest": {"r²SCAN": 0.23, "PBEsol": 0.17, "RPBE": 0.2}, "at_this_coverage": {"r²SCAN": {"J_m2": 0.03, "percent_of_the_clean_work": 1.8}}, "agreement": "The methods agree on the sign. In r²SCAN, PBEsol and RPBE it raises the work of separation of the boundary. They span 0.06 eV, or 26% of the largest."}, "with_the_guest_left_where_that_cut_finds_it": {"form": "in place of Al, 0.8 Å beneath the outermost plane of a face, though open to the vacuum", "r²SCAN": {"site_without_the_guest": {"neighbours": "8 Al at a mean 2.83 Å"}, "guest_to_neighbours_A": {"Al": [2.92, 2.92, 2.96, 2.96, 3.0, 3.04, 3.04, 3.04]}, "largest_move_of_the_host_A": 0.2, "guest_Bader_charge_e": 1.35, "change_in_work_function_eV": -0.07, "segregation_energy_eV": -0.31}, "change_in_work_of_separation_eV_per_guest": {"r²SCAN": 0.31, "PBEsol": 0.23, "RPBE": 0.26}, "at_this_coverage": {"r²SCAN": {"J_m2": 0.04, "percent_of_the_clean_work": 2.5}}, "agreement": "The methods agree on the sign. In r²SCAN, PBEsol and RPBE it raises the work of this parting, which isn't the easiest. They span 0.08 eV, or 26% of the largest."}}, "structure": {"about": "The lowest form at the boundary, relaxed in r²SCAN, in Å, from the guest outwards. The boundary is normal to z.", "cell": [[11.984, 0.0, 0.0], [0.0, 10.184, 0.0], [0.0, 0.0, 27.392]], "atoms": "Mg 0.00 0.00 0.00; Al -2.06 -2.13 -0.01; Al 2.05 -2.13 -0.01; Al -2.09 1.79 -1.29; Al 2.10 1.78 -1.28; Al 2.02 1.84 1.34; Al -2.03 1.84 1.34; Al 0.00 -2.35 2.15; Al 0.00 -2.37 -2.14; Al -2.00 -0.54 -2.57; Al 2.01 -0.55 -2.57; Al 2.00 -0.53 2.58; Al -2.01 -0.53 2.58; Al 0.00 1.39 -3.08; Al 0.00 1.42 3.13; Al 3.97 -0.03 0.34; Al -3.98 -0.03 0.35; Al 0.00 -4.11 0.00; Al 0.00 3.77 -1.71; Al 0.00 3.81 1.74; Al 2.01 4.14 0.00; Al -2.01 4.14 0.01; Al 0.00 -0.89 -4.61; Al 0.00 -0.87 4.64; Al -4.00 -2.37 -2.16; Al 4.01 -2.37 -2.16; Al -4.00 -2.37 2.18; Al 4.00 -2.37 2.18; Al 2.00 -4.30 2.02; Al -2.00 -4.30 2.02; Al -2.00 -4.31 -2.01; Al 2.00 -4.31 -2.01; Al -4.01 1.40 -3.16; Al -4.00 1.42 3.16; Al 4.00 1.42 3.17; Al 4.02 1.40 -3.16; Al -1.99 3.43 -3.60; Al 2.00 3.43 -3.60; Al -1.99 3.45 3.63; Al 1.99 3.45 3.63; Al 2.00 -2.78 4.28; Al -2.00 -2.78 4.28; Al -1.99 -2.80 -4.27; Al 2.00 -2.80 -4.27; Al -1.99 1.04 -5.07; Al 2.00 1.04 -5.07; Al 1.99 1.06 5.09; Al -2.00 1.06 5.09; Al 4.02 -4.12 0.01; Al -4.02 -4.12 0.01; Al 4.01 3.79 -1.74; Al -4.01 3.79 -1.74; Al 4.00 3.81 1.76; Al -4.00 3.81 1.76; Al 0.00 -4.73 3.95; Al 0.00 -4.76 -3.93; Al -3.99 -0.90 -4.64; Al 4.00 -0.90 -4.64; Al 3.99 -0.88 4.66; Al -3.99 -0.88 4.66; Al 0.00 3.01 -5.49; Al 0.00 3.04 5.50; Al 5.99 -2.04 -0.03; Al -5.99 1.72 -1.27; Al 5.98 1.81 1.34; Al 5.99 -0.53 2.60; Al -5.99 -0.55 -2.63; Al 0.00 -3.21 -6.24; Al 0.01 -3.19 6.27; Al -1.99 -1.27 -6.65; Al 2.00 -1.27 -6.65; Al -1.99 -1.25 6.66; Al 2.00 -1.24 6.66; Al 0.01 0.66 -7.04; Al 0.00 0.70 7.05; Al 5.99 4.11 0.00; Al -3.99 -4.74 3.96; Al 3.99 -4.74 3.96; Al -3.99 -4.76 -3.94; Al 3.99 -4.76 -3.94; Al -3.99 3.01 -5.50; Al 3.99 3.01 -5.50; Al -3.99 3.04 5.51; Al 4.00 3.04 5.51; Al -5.99 -4.30 2.01; Al -5.99 -4.32 -2.01; Al -5.99 3.42 -3.61; Al 5.99 3.45 3.63; Al 5.99 -2.78 4.29; Al -5.99 -2.81 -4.29; Al -5.99 1.03 -5.10; Al 5.99 1.06 5.10; Al -1.99 5.00 -5.87; Al 2.00 5.00 -5.87; Al -1.99 5.03 5.90; Al 2.00 5.03 5.90; Al -3.99 -3.22 -6.25; Al -3.99 -3.19 6.27; Al 4.00 -3.22 -6.25; Al 4.00 -3.19 6.27; Al -3.98 0.66 -7.05; Al -1.99 2.61 -7.44; Al 4.00 0.66 -7.05; Al -3.99 0.70 7.05; Al 2.00 2.61 -7.44; Al 4.00 0.70 7.05; Al -1.99 2.64 7.45; Al 2.00 2.64 7.45; Al 0.01 -1.64 -8.61; Al 0.01 -1.62 8.62; Al -5.98 -1.28 -6.66; Al -5.99 -1.24 6.66; Al 0.01 4.57 -7.81; Al 0.01 4.61 7.83; Al -1.99 -3.62 -8.19; Al 2.01 -3.62 -8.19; Al -1.99 -3.59 8.21; Al 2.00 -3.59 8.21; Al -1.99 0.29 -9.05; Al 2.00 0.29 -9.05; Al -1.99 0.32 9.07; Al 2.01 0.32 9.07; Al -3.99 -1.64 -8.61; Al -3.98 -1.62 8.62; Al 4.00 -1.64 -8.61; Al 4.01 -1.62 8.62; Al 0.01 2.19 -9.42; Al 0.01 2.24 9.42; Al -5.99 4.99 -5.88; Al -5.99 5.03 5.90; Al -3.98 4.58 -7.81; Al 4.00 4.58 -7.81; Al -5.98 2.61 -7.45; Al -5.99 2.64 7.46; Al -3.99 4.61 7.84; Al 4.00 4.61 7.84; Al -3.98 2.19 -9.43; Al -3.99 2.24 9.42; Al 4.00 2.19 -9.43; Al 4.00 2.24 9.42; Al -5.98 -3.62 -8.20; Al -1.99 4.14 -9.75; Al -5.98 -3.59 8.22; Al 2.01 4.14 -9.75; Al -1.99 4.19 9.77; Al 2.01 4.19 9.77; Al 0.01 -4.04 -10.07; Al -5.98 0.29 -9.05; Al -5.98 0.32 9.07; Al 0.01 -4.00 10.11; Al -1.98 -2.01 -10.55; Al 2.01 -2.01 -10.55; Al -1.99 -1.98 10.57; Al 2.01 -1.98 10.57; Al 0.02 -0.03 11.09; Al 0.01 -0.06 -11.10; Al -3.98 -4.04 -10.07; Al 4.00 -4.04 -10.07; Al -3.98 -4.00 10.11; Al 4.00 -4.00 10.11; Al -3.98 -0.03 11.09; Al 4.01 -0.03 11.09; Al -3.98 -0.06 -11.10; Al 4.00 -0.06 -11.10; Al -1.98 1.77 -11.53; Al 2.01 1.77 -11.53; Al -1.99 1.79 11.55; Al 2.01 1.79 11.55; Al -5.98 4.14 -9.75; Al -5.98 4.19 9.77; Al 0.01 3.70 -11.69; Al 0.01 3.74 11.70; Al -5.98 -2.01 -10.55; Al -5.98 -1.98 10.57; Al 0.01 -2.41 -12.36; Al 0.01 -2.31 12.44; Al -1.99 -4.40 -11.95; Al 2.01 -4.40 -11.95; Al -1.99 -4.34 11.98; Al -3.98 3.70 -11.70; Al 2.01 -4.34 11.98; Al 4.01 3.70 -11.69; Al -3.98 3.74 11.70; Al 4.01 3.74 11.70; Al -5.98 1.76 -11.53; Al -5.98 1.79 11.55; Al -3.98 -2.41 -12.36; Al 4.01 -2.41 -12.36; Al -3.98 -2.31 12.44; Al 4.01 -2.31 12.44; Al -1.99 -0.58 -13.36; Al 2.01 -0.58 -13.36; Al 0.01 1.45 13.67; Al -5.98 -4.40 -11.95; Al -5.98 -4.34 11.98; Al -1.99 3.52 -13.69; Al 2.01 3.52 -13.69; Al -3.98 1.45 13.67; Al 4.01 1.45 13.67; Al 0.01 -4.71 -13.69; Al -5.98 -0.58 -13.36; Al -3.98 -4.71 -13.69; Al 4.01 -4.71 -13.69; Al -5.98 3.52 -13.69"}, "run_times": ["relaxations with the learned potential PET-MAD, which propose the guest's sites, 3 runs (204 to 256 atoms): 172 to 500 s each on 16 vCPUs (AMD EPYC, Intel Xeon).", "r²SCAN relaxation, 23 runs (204 to 257 atoms): 44 to 204 s each on 8 vCPUs (AMD EPYC, AMD EPYC 9755, Intel Xeon, Intel Xeon 6975P-C, Intel Xeon Platinum 8259CL).", "r²SCAN single point, with a search for lower electronic states, in the DFT code, 2 runs (256 atoms): 177 to 224 s each on 32 vCPUs (AMD EPYC, Intel Xeon).", "PBEsol stresses of the perfect crystal, for its lattice, in the DFT code (1 atoms): 4 s on 16 vCPUs (AMD EPYC).", "PBEsol single point, with a search for lower electronic states, in the DFT code, 6 runs (204 to 256 atoms): 13 to 21 s each on one H100.", "RPBE stresses of the perfect crystal, for its lattice, in the DFT code (1 atoms): 4 s on 16 vCPUs (AMD EPYC).", "RPBE single point, with a search for lower electronic states, in the DFT code, 5 runs (204 to 256 atoms): 14 to 21 s each on one H100.", "r²SCAN single point, with a search for lower electronic states, in the DFT code, 9 runs (204 atoms): 147 to 391 s each on 16 vCPUs (AMD EPYC, AMD EPYC 9755, Intel Xeon).", "PBEsol single point, with a search for lower electronic states, in the DFT code (204 atoms): 137 s on 16 vCPUs (AMD EPYC).", "RPBE single point, with a search for lower electronic states, in the DFT code, 2 runs (204 atoms): 217 to 230 s each on 16 vCPUs (AMD EPYC, Intel Xeon).", "r²SCAN single point, with a search for lower electronic states, in the DFT code, 3 runs (204 to 205 atoms): 23 to 31 s each on one H100."]}